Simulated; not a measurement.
{"series": "Adsorption of the methylaluminium chlorides on fluorinated anatase TiO₂(101), with 5.2 terminal F and 5.2 bridging F per nm²", "what_changes": "the number of Cl", "about": "These values are gathered from the members' own records, and the series may have further members that aren't given here. A pair of members is compared in the methods that have both. The methods disagree on it if two put it in opposite orders, each by more than any stated margin, and it's otherwise too close to tell if one is within that margin. Signs are counted likewise. A percentage is null where the mean size is within the margin. Agreement between methods doesn't show that they're right.", "quantities": [{"quantity": "adsorption energy, in eV", "methods_and_checks": ["Plane-wave PAW DFT, with one adsorbate in a periodic slab's cell. A learned potential proposed the poses, r²SCAN+rVV10 relaxed the best, and the other functionals took its lowest structure, which they relaxed again on metals and left as it was elsewhere, so another form may be lower in them. Each value is for the lowest structure found in which the adsorbate stays whole, counted from the clean slab and the free adsorbate, and is negative for binding. A member that reacted in every start, or in effect in its lowest structure, is missing. Reactions weren't searched for and no barrier was calculated, so a member with no remark on a lower product may be only metastable too. Members can also differ in their cell, as each one's coverage shows, and unlike surfaces in their slab's thickness and in how fully they're ended."], "members": [{"member": "AlMe3", "note": "0.9 per nm²; Al bonded to the surface's F at 1.76 Å; counted from the monomer, though its vapour can be largely dimers; on a denser k-mesh than usual; this state may have a partly filled band, so its energy may depend more than usual on the coverage; the search also met a lower product of a reaction, at -3.85 eV in r²SCAN+rVV10; that product may have a partly filled band, so its energy may depend more than usual on the coverage; its class is unchecked against measurements; its own record has a doubt", "r²SCAN+rVV10": -0.86, "rev-vdW-DF2": -0.71, "RPBE-D3": -0.68}, {"member": "AlMe2Cl", "note": "0.9 per nm²; Cl bonded to the surface's Ti at 2.37 Å, with 1 Ti–F bond of the slab opened; counted from the monomer, though its vapour can be largely dimers; its class is unchecked against measurements", "r²SCAN+rVV10": -0.86, "rev-vdW-DF2": -0.64, "RPBE-D3": -0.54, "HSE06-D3": -0.81, "ωB97M-V": -0.76}, {"member": "AlCl3", "note": "0.9 per nm²; Al bonded to the surface's F at 1.85 Å; counted from the monomer, though its vapour can be largely dimers; its class is unchecked against measurements", "r²SCAN+rVV10": -1.0, "rev-vdW-DF2": -0.76, "RPBE-D3": -0.77, "HSE06-D3": -1.07, "ωB97M-V": -0.97}], "agreement": {"margin": 0.05, "all methods": {"on_each_member's_sign": {"agree": 3, "disagree": 0}, "on_each_pair's_order": {"agree": 1, "disagree": 0, "too_close_to_tell": 2}}, "rev-vdW-DF2 against r²SCAN+rVV10": {"on_each_member's_sign": {"agree": 3, "disagree": 0}, "on_each_pair's_order": {"agree": 1, "disagree": 0, "too_close_to_tell": 2}, "mean_difference": 0.203, "mean_absolute_difference_as_percent_of_the_mean_size": 22.4, "mean_absolute_difference_in_changes_between_members_as_percent_of_their_mean_size": 64.3}, "RPBE-D3 against r²SCAN+rVV10": {"on_each_member's_sign": {"agree": 3, "disagree": 0}, "on_each_pair's_order": {"agree": 2, "disagree": 0, "too_close_to_tell": 1}, "mean_difference": 0.243, "mean_absolute_difference_as_percent_of_the_mean_size": 26.8, "mean_absolute_difference_in_changes_between_members_as_percent_of_their_mean_size": 100.0}, "HSE06-D3 against r²SCAN+rVV10": {"on_each_member's_sign": {"agree": 2, "disagree": 0}, "on_each_pair's_order": {"agree": 1, "disagree": 0}, "mean_difference": -0.01, "mean_absolute_difference_as_percent_of_the_mean_size": 6.5, "mean_absolute_difference_in_changes_between_members_as_percent_of_their_mean_size": 85.7}, "ωB97M-V against r²SCAN+rVV10": {"on_each_member's_sign": {"agree": 2, "disagree": 0}, "on_each_pair's_order": {"agree": 1, "disagree": 0}, "mean_difference": 0.065, "mean_absolute_difference_as_percent_of_the_mean_size": 7.0, "mean_absolute_difference_in_changes_between_members_as_percent_of_their_mean_size": 50.0}}}]}